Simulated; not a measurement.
{"material": "Fddd Ag₂SO₄(001) on P-3m1 SbTe(0001)", "family": "junctions of semiconductors and insulators", "design": {"substrate": "SbTe", "film": "Ag2SO4", "fit": 1}, "method": "Our DFT code. r²SCAN+rVV10 with PAW at 480 eV and a dipole correction, on two stoichiometric slabs that meet at one interface, in vacuum. A metal's slab is about 12 Å thick, and another's about 18 to 22 Å, or less in the densest crystals. The learned potential PET-MAD, with D3, thins the strained film, relaxes each slab's far face, and searches the placings of a few stored endings. It moves a magnetic metal, and some other magnets, only as a whole, and those thin as a usual metal does. For up to three pairs of endings, DFT then relaxes up to 6 Å on each side of the interface, with the rest of the film rigid, and the same atoms of each slab alone. The values are those of the pair with the highest work of separation less the cost of its two cuts, which is the potential's less what the bare slabs gain in DFT. Band edges are the unstrained bulk crystals' in HSE06, plus spin–orbit shifts from r²SCAN in VASP where an element is as heavy as Cu (in a magnet, only with Se, Br, Te or I). They are lined up by the atoms' potentials in each slab's middle, and followed to the interface along any field there. Where a metal's carriers enter r²SCAN's own bands, they are read just behind the relaxed atoms. The crystals were relaxed once beforehand in VASP's r²SCAN+rVV10, and PET-MAD ranked their faces.", "check_against_measurements": {"summary": "The valence offsets were compared with published measurements on 103 pairs, whatever face was measured, and the conduction offsets on 40, many of them derived from measured gaps. They were 0.91 and 0.93 eV off (root mean square). Half of the valence offsets were within 0.38 eV, but 19 missed by over 1 eV, and the worst by 3.9 eV. Sorted afterwards, those with a face that is said to be made neutral by a partly filled plane, or with a warning of a field, did no better than predicting no change, and those with a gap of over 6 eV were about 1.2 eV off. The work and the dipole are unchecked. About a fifth of the library was added after this comparison: most of its magnets, ordered alloys and semimetals, every crystal of over 24 atoms, and those with Pr, Nd or a noble gas.", "properties": {"valence offset": {"bar": "missed, with a mean error in a change of 0.92 eV, against a bar of 0.35 and 1.76 for predicting no change", "least_change_taken_as_resolved": "0.95 eV"}, "conduction offset": {"bar": "missed, with a mean error in a change of 0.70 eV, against a bar of 0.35 and 1.42 for predicting no change", "least_change_taken_as_resolved": "0.95 eV"}}}, "known_limit": "Our DFT code often warns that a k-mesh, which is shifted off Γ, lacks the crystal's symmetry. For 107 bulk crystals with that warning, the HSE06 gaps were within 0.1 eV of VASP's. Its effect on the slabs is untested.", "no_result": "The band edges of bulk SbTe couldn't be calculated, so no DFT was run on the interface. The electrons did not reach self-consistency.", "run_times": ["r²SCAN+rVV10 potentials and edges of a bulk crystal in our DFT code, 2 runs (12 to 14 atoms): 6 to 7 s each on 16 vCPUs (AMD EPYC).", "HSE06 band edges of a bulk crystal in our DFT code, 2 runs (12 to 14 atoms): 24 to 38 s each on 16 vCPUs (AMD EPYC).", "structure search with the learned potential PET-MAD and D3 (252 atoms): 671 s on 16 vCPUs (AMD EPYC)."]}